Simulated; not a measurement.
{"series": "Adsorption of ethyl compounds, EtX, on Ge(100)-(2×1), with one H on each dimer atom", "what_changes": "the head group X", "about": "These values are gathered from the members' own records, and the series may have further members that aren't given here. A pair of members is compared in the methods that have both. The methods disagree on it if two put it in opposite orders, each by more than any stated margin, and it's otherwise too close to tell if one is within that margin. Signs are counted likewise. A percentage is null where the mean size is within the margin. Agreement between methods doesn't show that they're right.", "quantities": [{"quantity": "adsorption energy, in eV", "methods_and_checks": ["Plane-wave PAW DFT, with one adsorbate in a periodic slab's cell. A learned potential proposed the poses, r²SCAN+rVV10 relaxed the best, and the other functionals took its lowest structure, which they relaxed again on metals and left as it was elsewhere, so another form may be lower in them. Each value is for the lowest structure found in which the adsorbate stays whole, counted from the clean slab and the free adsorbate, and is negative for binding. A member that reacted in every start, or in effect in its lowest structure, is missing. Reactions weren't searched for and no barrier was calculated, so a member with no remark on a lower product may be only metastable too. Members can also differ in their cell, as each one's coverage shows, and unlike surfaces in their slab's thickness and in how fully they're ended."], "members": [{"member": "C2H6", "note": "0.8 per nm²; no bond to the surface; its class is unchecked against measurements", "r²SCAN+rVV10": -0.19, "rev-vdW-DF2": -0.17, "RPBE-D3": -0.19, "HSE06-D3": -0.25, "ωB97M-V": -0.25}, {"member": "EtOH", "note": "0.8 per nm²; no bond to the surface; its class is unchecked against measurements", "r²SCAN+rVV10": -0.35, "rev-vdW-DF2": -0.3, "RPBE-D3": -0.29, "HSE06-D3": -0.35, "ωB97M-V": -0.4}, {"member": "EtSH", "note": "0.8 per nm²; no bond to the surface; its class is unchecked against measurements", "r²SCAN+rVV10": -0.31, "rev-vdW-DF2": -0.27, "RPBE-D3": -0.3, "HSE06-D3": -0.4, "ωB97M-V": -0.39}], "agreement": {"margin": 0.05, "all methods": {"on_each_member's_sign": {"agree": 3, "disagree": 0}, "on_each_pair's_order": {"agree": 2, "disagree": 0, "too_close_to_tell": 1}}, "rev-vdW-DF2 against r²SCAN+rVV10": {"on_each_member's_sign": {"agree": 3, "disagree": 0}, "on_each_pair's_order": {"agree": 2, "disagree": 0, "too_close_to_tell": 1}, "mean_difference": 0.0367, "mean_absolute_difference_as_percent_of_the_mean_size": 12.9, "mean_absolute_difference_in_changes_between_members_as_percent_of_their_mean_size": 18.8}, "RPBE-D3 against r²SCAN+rVV10": {"on_each_member's_sign": {"agree": 3, "disagree": 0}, "on_each_pair's_order": {"agree": 2, "disagree": 0, "too_close_to_tell": 1}, "mean_difference": 0.0233, "mean_absolute_difference_as_percent_of_the_mean_size": 8.2, "mean_absolute_difference_in_changes_between_members_as_percent_of_their_mean_size": 37.5}, "HSE06-D3 against r²SCAN+rVV10": {"on_each_member's_sign": {"agree": 3, "disagree": 0}, "on_each_pair's_order": {"agree": 2, "disagree": 0, "too_close_to_tell": 1}, "mean_difference": -0.05, "mean_absolute_difference_as_percent_of_the_mean_size": 17.6, "mean_absolute_difference_in_changes_between_members_as_percent_of_their_mean_size": 56.3}, "ωB97M-V against r²SCAN+rVV10": {"on_each_member's_sign": {"agree": 3, "disagree": 0}, "on_each_pair's_order": {"agree": 2, "disagree": 0, "too_close_to_tell": 1}, "mean_difference": -0.0633, "mean_absolute_difference_as_percent_of_the_mean_size": 22.4, "mean_absolute_difference_in_changes_between_members_as_percent_of_their_mean_size": 18.7}}}]}